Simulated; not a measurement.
{"title": "Electromigration barriers: the La vacancy in Al2La", "crystal": {"formula": "Al2La", "structure": "C15", "space group": "Fd-3m (227)", "r²SCAN conventional cell's edges in Å, and its angles": [8.134, 8.134, 8.134, 90.0, 90.0, 90.0]}, "method": "Plane-wave PAW DFT in our DFT code, in a periodic cell of 96 sites, at the perfect crystal's lattice at 0 K, with no spin–orbit coupling or zero-point energy. The learned potential PET-MAD proposed the starting structures, and gives none of the values. Structures and vibrations are r²SCAN's, without spin, with 0.25 eV of Gaussian smearing and k-points about 0.22 Å⁻¹ apart. Energies are single points on an interpolated mesh that is three times as fine, extrapolated from 0.15 eV of smearing to none, each with a search for lower electronic and magnetic states at 0.39 Å⁻¹. PBEsol and RPBE take those structures, scaled to their own volumes of the crystal. The smooth cutoff's middle is 360 eV in r²SCAN and 360 eV in the others. Each energy is corrected to zero pressure, by r²SCAN's stress and bulk modulus.", "lab_check": "This method missed its lab check. The main method differed from the measured values of 12 energies of vacancies' formation and migration by 12% on average; 5 elements' activation energies of self-diffusion by 3% on average; 5 elements' diffusion coefficients at high temperatures by a factor of 6.9 on average (all too low); 7 tracers' activation energies in compounds by 27% on average (5 too high); and 4 tracers' diffusion coefficients in compounds by a factor of 110 on average (all too low). Those are in Al, Co, Cu, Mo, MoSi2, Ni2Si, Ni3Al, NiAl, TiAl and W, and we found no firm value for Ru, Rh or Ir. Only the compounds' tracers were outside our limits. Compounds were taken as exactly stoichiometric, though a slight excess of one element can move their energies by more than these misses.", "our_tests": "In r²SCAN, in five or six crystals of high symmetry, cells of over twice the size moved 24 single defects' formation energies by 2% on average (0.13 eV at most), and 10 vacancies' barriers by 2% (0.08 eV). One of those cells' 9 searches for an interstitial missed its lowest form, by 0.2 eV. Denser k-points moved such energies by under 1% on average, and prefactors by up to threefold. A second search, on another potential, repeated 20 of 20 defects' barriers, and VASP's single points differed on 13 by under 1% on average (0.04 eV at most). A search can still miss a lower form or route. ", "about": "As this defect travels it carries 1 La atom the other way. A migration barrier is the highest saddle of the lowest route found on which the defect advances without end, over the lowest form that has the same atoms, which needn't lie on that route. How much it carries depends on its number too, so the activation energy adds its formation energy, with atoms taken from or given to the bulk. That is an effective energy at 300 °C, with the chemical potentials that the bulk's single defects set at the exact composition. Rates are from classical harmonic transition-state theory, with the forms in equilibrium with each other, and are poor for barriers under about 0.15 eV. All methods use r²SCAN's vibrations of all the free atoms, in which any mode under 1.0 THz counts as that, but for a saddle's unstable one. Diffusion is that of a walk on the listed hops. A hop with no prefactor of its own takes that of r²SCAN's limiting one, and a form with no vibrations of its own takes the entropy of r²SCAN's lowest. The walk's count of parallel paths can be threefold off. The temperatures stand for a working chip, an accelerated test and the hottest step in making its wiring, at zero pressure. The current's force isn't calculated here. Lengths are in Å, volumes in Å³, charges in e and moments in μB. Bader charges are rough, and are left out where the program found their basins unstable.", "search": {"about": "The potential tried hops of near atoms of either element into an empty site, and of two in a chain where one alone fell back. The defect had to stay within about 5 Å across, with at most three further misplaced atoms or empty sites. It sought no saddle over 7 eV. r²SCAN screened the likely hops by single points, and refined the lowest routes by climbing-image elastic bands.", "on the potential": {"forms": 6, "elastic bands": 3}, "in r²SCAN": {"single points": 2, "relaxations": 1, "elastic bands": 1}}, "effective formation energy of its lowest form, eV": {"r²SCAN": 1.37, "PBEsol": 1.47, "RPBE": 1.25, "spread": "0.21 eV, or 16% of their mean size"}, "supercell": [[8.1341, 8.1341, 8.1341], [-8.1341, 8.1341, 8.1341], [8.1341, -8.1341, 8.1341]], "perfect crystal, in r²SCAN": {"Al": {"mean Bader charge": -0.55, "mean Bader volume": 21.9}, "La": {"mean Bader charge": 1.1, "mean Bader volume": 23.54}}, "forms, with energies over each method's lowest": [{"form": 1, "energy, eV": {"r²SCAN": 0.0, "PBEsol": 0.0, "RPBE": 0.0}, "in r²SCAN": {"parts": [{"part": "La vacancy", "neighbours": {"La": "4 at 3.26", "Al": "12 at 3.43"}, "neighbours in the perfect cell": {"Al": "12 at 3.37", "La": "4 at 3.52"}, "neighbours' mean Bader charges": {"La": 1.17, "Al": -0.53}}], "structure": {"elements, in order": "Al64La31", "positions": [[0.9849, 0.9848, 0.9847], [0.9751, 3.0201, 3.0196], [3.0198, 0.9752, 3.0196], [3.0198, 3.02, 17.243], [5.1143, 0.975, 5.1143], [5.1146, 3.0199, 7.159], [7.1492, 0.9847, 7.1491], [-0.9749, 11.1541, 13.2487], [5.0919, -3.0542, 9.1596], [5.0921, -1.0254, 11.1884], [7.1371, -3.0531, 11.1872], [7.1616, -1.0471, 9.1808], [9.1811, 0.9723, 9.1811], [9.1592, 3.0422, 11.1884], [11.1873, 0.997, 11.1873], [3.0543, 11.1763, 17.2936], [13.2151, 0.9969, 13.2152], [5.0798, -5.0922, 7.1092], [7.0873, -7.1617, 7.0873], [-1.0252, 3.0419, 13.214], [0.9751, 5.1146, 5.114], [0.9849, 7.1492, 7.1493], [3.0199, 5.1146, 7.1589], [11.1532, -0.9745, 13.2489], [1.0468, 1.0469, 9.1066], [1.0253, 3.0542, 11.176], [3.0541, 1.0254, 11.1761], [3.0532, 3.053, 9.131], [5.0811, 5.0809, 9.1314], [5.0799, 7.1088, 11.1761], [7.1087, 5.08, 11.1762], [7.0874, 7.0873, 9.1068], [5.0799, 1.0254, 13.2263], [5.0808, 3.0531, 15.2712], [7.0871, 1.0469, 15.2957], [7.1086, 3.0543, 13.2264], [9.1592, 5.0922, 13.2143], [1.0466, -0.9726, 7.0875], [3.054, -3.0418, 7.1091], [3.0533, -0.9969, 5.081], [-3.0542, 5.0924, 9.1595], [-3.0532, 7.1372, 11.1875], [-1.0254, 5.0924, 11.1884], [-1.0469, 7.1616, 9.1811], [0.9724, 9.1811, 9.1812], [0.997, 11.1871, 11.1873], [3.0419, 9.1597, 11.1883], [11.1759, 3.0542, 17.2938], [1.0252, 5.08, 13.2262], [1.0465, 7.0871, 15.2958], [3.0531, 5.0812, 15.2711], [3.054, 7.1089, 13.2262], [5.0921, 9.1595, 13.2141], [-3.0418, 3.0542, 7.1088], [-0.9725, 1.0468, 7.0873], [-0.9969, 3.053, 5.0807], [5.1143, 5.1145, 17.2434], [5.1147, 7.1595, 19.2875], [7.1589, 5.1142, 19.2882], [7.1493, 7.1492, 17.2532], [0.9973, 13.2149, 13.2155], [-7.1615, 7.0873, 7.0876], [-5.0921, 5.0801, 7.1091], [3.042, -1.0254, 13.2142], [5.9475, 5.9466, 5.9473], [8.1276, 4.0541, 8.1276], [2.0113, -2.053, 2.0115], [8.1403, -0.0063, 12.2144], [10.1451, 2.0533, 14.2574], [4.0671, -4.0671, 4.0671], [6.1227, -2.0534, 6.1229], [8.1406, -4.0801, 8.1407], [10.3208, -2.187, 10.3209], [4.054, 8.1278, 8.1279], [-2.0532, 2.0113, 2.0114], [4.0669, 4.0671, 12.2011], [6.1226, 6.123, 14.2152], [0.0064, 0.0065, 4.0541], [2.1873, 2.1872, 5.9466], [8.1278, 4.08, 16.2745], [2.0529, -2.0113, 10.1459], [4.08, 0.0063, 8.1278], [6.1228, 2.0111, 10.1871], [-0.0064, 8.1404, 12.2142], [2.0531, 10.1455, 14.257], [-4.067, 4.0671, 4.067], [-2.0531, 6.123, 6.1228], [4.0803, 8.1279, 16.2745], [-2.0111, 2.0533, 10.1453], [0.0061, 4.08, 8.1279], [2.0114, 6.1229, 10.1873], [-0.0063, -0.0066, 12.1882], [2.0113, 2.0114, 14.215], [-4.0802, 8.1406, 8.1405], [-2.1871, 10.3211, 10.321]]}}}], "hops, with energies likewise": [{"hop": 1, "from form": 1, "to form": 1, "moves": ["La goes 2.99 Å along about ⟨111⟩, from La's site to La's site"], "saddle, eV": {"r²SCAN": 0.65, "PBEsol": 0.7, "RPBE": 0.56}, "r²SCAN Vineyard prefactor from form 1, THz": 0.53}], "directions": {"in any direction": {"the hops in one period of r²SCAN's route, each in some orientation and sense": [1, 1], "limiting hop": {"r²SCAN": 1, "PBEsol": 1, "RPBE": 1}, "migration barrier, eV": {"r²SCAN": 0.65, "PBEsol": 0.7, "RPBE": 0.56, "spread": "0.15 eV, or 23% of their mean size"}, "activation energy, with its formation, eV": {"r²SCAN": 2.02, "PBEsol": 2.17, "RPBE": 1.81, "spread": "0.36 eV, or 18% of their mean size"}, "r²SCAN migration volume": 6.5, "rates": {"r²SCAN unstable mode, i THz": 1.2, "r²SCAN Vineyard prefactor from form 1, in the fixed cell, THz": 0.53, "prefactor with thermal expansion, as used, THz": 1.9, "log10 of the passages over one such saddle each way, per second, over the number of defects in the lowest form": {"100 °C": {"r²SCAN": 3.5, "PBEsol": 2.8, "RPBE": 4.8, "spread": 2.0}, "300 °C": {"r²SCAN": 6.6, "PBEsol": 6.1, "RPBE": 7.4, "spread": 1.3}, "400 °C": {"r²SCAN": 7.4, "PBEsol": 7.0, "RPBE": 8.1, "spread": 1.1}}}, "log10 of the defect's own diffusion coefficient at 300 °C, in cm²/s": {"r²SCAN": -8.5, "PBEsol": -9.0, "RPBE": -7.7}, "limiting saddle, in r²SCAN": {"moving atoms": [{"element": "La", "off the straight line": 0.0, "neighbours": {"Al": "6 at 3.10"}, "Bader charge": 1.1, "Bader volume": 27.8}], "structure": {"elements, in order": "Al64La31", "positions": [[1.0168, 1.0168, 1.0168], [1.0218, 3.049, 3.049], [3.049, 1.0218, 3.049], [3.049, 3.049, 17.2901], [5.1008, 1.0618, 5.1008], [5.0838, 2.8944, 7.2732], [7.1541, 0.9858, 7.1542], [-0.861, 11.0285, 13.218], [5.1042, -3.0707, 9.1509], [5.0838, -1.0328, 11.2005], [7.1433, -3.0571, 11.1972], [7.1511, -1.0435, 9.1682], [9.1509, 1.0168, 9.1509], [9.1336, 3.077, 11.1507], [11.1476, 1.0477, 11.1476], [3.0166, 11.2112, 17.2678], [13.201, 0.9717, 13.201], [5.0906, -5.1099, 7.1047], [7.1187, -7.1224, 7.1187], [-1.0296, 3.0243, 13.2248], [1.0618, 5.1008, 5.1009], [0.9859, 7.1542, 7.1541], [2.8945, 5.0838, 7.2732], [11.0286, -0.8609, 13.2179], [1.0167, 1.0167, 9.1509], [0.9995, 3.0166, 11.2112], [3.0165, 0.9995, 11.2112], [3.0135, 3.0135, 9.1818], [5.0668, 5.0668, 9.1059], [5.0906, 7.1046, 11.1585], [7.1046, 5.0906, 11.1585], [7.1187, 7.1187, 9.1459], [5.0634, 1.0167, 13.2384], [5.077, 3.063, 15.2775], [7.0906, 1.034, 15.2852], [7.1013, 3.0663, 13.218], [9.1509, 5.1042, 13.1976], [1.034, -0.9831, 7.0907], [3.0663, -3.0503, 7.1013], [3.063, -0.9908, 5.077], [-3.0707, 5.1042, 9.1509], [-3.0572, 7.1433, 11.1972], [-1.0328, 5.0838, 11.2005], [-1.0435, 7.1511, 9.1682], [1.0167, 9.1509, 9.1509], [1.0476, 11.1476, 11.1477], [3.077, 9.1336, 11.1507], [11.2111, 3.0166, 17.2678], [1.0167, 5.0634, 13.2384], [1.034, 7.0907, 15.2852], [3.063, 5.077, 15.2775], [3.0663, 7.1013, 13.218], [5.1042, 9.1509, 13.1976], [-3.0503, 3.0663, 7.1013], [-0.9831, 1.034, 7.0907], [-0.9908, 3.0631, 5.077], [5.1008, 5.1008, 17.3301], [5.0838, 7.2732, 19.1628], [7.2731, 5.0839, 19.1627], [7.1541, 7.1542, 17.2541], [0.9717, 13.201, 13.201], [-7.1225, 7.1187, 7.1187], [-5.1099, 5.0906, 7.1046], [3.0243, -1.0295, 13.2248], [5.0838, 5.0838, 5.0838], [8.0241, 4.1472, 8.0241], [2.006, -2.0327, 2.006], [8.0964, 0.028, 12.1904], [10.1396, 2.0712, 14.2455], [4.0586, -4.0555, 4.0587], [6.109, -2.0452, 6.109], [8.1616, -4.068, 8.1616], [10.2777, -2.1136, 10.2777], [4.1471, 8.0241, 8.0241], [-2.0327, 2.006, 2.0061], [4.0586, 4.0587, 12.2128], [6.109, 6.109, 14.2232], [0.0275, 0.0275, 4.0662], [2.1435, 2.1435, 6.0206], [8.1622, 4.0563, 16.2306], [2.0712, -2.0228, 10.1396], [4.0562, -0.0377, 8.1622], [6.1114, 2.0055, 10.2054], [0.028, 8.0964, 12.1904], [2.0712, 10.1396, 14.2455], [-4.0555, 4.0587, 4.0587], [-2.0451, 6.109, 6.109], [4.0562, 8.1622, 16.2306], [-2.0228, 2.0712, 10.1396], [-0.0377, 4.0563, 8.1622], [2.0054, 6.1114, 10.2054], [-0.1101, -0.1101, 12.2813], [2.006, 2.006, 14.2357], [-4.068, 8.1616, 8.1616], [-2.1136, 10.2777, 10.2777]]}}}}, "for reference, copper's vacancy, calculated alike": {"migration barrier, eV": {"r²SCAN": 0.81, "PBEsol": 0.82, "RPBE": 0.69}, "activation energy, with its formation, eV": {"r²SCAN": 1.96, "PBEsol": 2.07, "RPBE": 1.68}}, "run_times": ["r²SCAN relaxation of the crystal, and its stresses in each functional, in our DFT code (6 atoms): 45 s on 16 vCPUs (AMD EPYC).", "r²SCAN relaxation in our DFT code (96 atoms): 11 s on 16 vCPUs (AMD EPYC).", "r²SCAN single point, with a search for lower electronic states, in our DFT code, 3 runs (95 to 96 atoms): 12 to 14 s each on one H200.", "PBEsol single point, with a search for lower electronic states, in our DFT code, 3 runs (95 to 96 atoms): 10 to 12 s each on one H200.", "RPBE single point, with a search for lower electronic states, in our DFT code, 3 runs (95 to 96 atoms): 13 to 15 s each on one H200.", "r²SCAN vibrations in our DFT code, 4 runs (95 to 96 atoms): 12 to 54 s each on one H200.", "search for forms and paths on a learned potential (95 atoms): 147 s on 16 vCPUs (AMD EPYC).", "r²SCAN single points on proposed structures in our DFT code (95 atoms): 8 s on one H200.", "r²SCAN relaxation in our DFT code (95 atoms): 9 s on one H200.", "r²SCAN climbing-image elastic band in our DFT code (95 atoms): 16 s on one H200."]}